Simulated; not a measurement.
{"series": "Wet etching by water, helped by HF, with 3 further water molecules: Si–NHSiH₃, with NH₂ or F on the centre", "what_changes": "the number of F groups on the centre", "about": "These values are gathered from the members' own records, and the series may have further members that aren't given here. A pair of members is compared in the methods that have both. The methods disagree on it if two put it in opposite orders, each by more than any stated margin, and it's otherwise too close to tell if one is within that margin. Signs are counted likewise. A percentage is null where the mean size is within the margin. Agreement between methods doesn't show that they're right.", "quantities": [{"quantity": "the free-energy barrier at 25 °C, in kJ/mol, as the largest rise from the separate reactants, their complex or an intermediate", "methods_and_checks": ["Each cluster is a free molecule, whose name gives the bond that breaks after a dash, or as atoms 1 and 2 of its SMILES, and one step's rate isn't a film's etch rate. The functionals' values are def2-TZVPD single points by PySCF 2.15.1, in SMD water unless another continuum is named, on B3LYP-D4's structures, which a learned potential proposed, and with B3LYP-D4's vibrations. Any CCSD(T) is Psi4 1.11's DLPNO, with MP2's correction to the basis limit and ωB97M-V's solvation. The separate reactants are the cluster alone, and the etchant with its waters, each at 1 mol/L but for water, which is pure. Every method's barrier is along the path whose top is the lowest found by ωB97M-V, though it may start from a minimum beside that path, and every method's highest free energy is on that same path, which needn't be the lowest by the other methods. These calculations missed their check against measurements. ωB97M-V's barriers are 13 kJ/mol (17%) off on average for molecules in water, and order 49 of 53 clearly different pairs rightly, but its differences are about as far off as the measured ones are large. Against films' etch rates it's 27 kJ/mol (30%) off for Si, Ge and their compounds, and 44 (54%) too low for metals' oxides. It orders only 24 of 35 clear pairs of films rightly, and wrongly makes nitride faster than silica in dilute HF, and Ge slower than Si in H₂O₂.", "Water's own path also runs in such a bath, so a barrier above water's doesn't mean that this etchant slows the step."], "members": [{"member": "Si(NH₂)₃–NHSiH₃", "note": "Associative.", "ωB97M-V": 30.1, "PBE0-D3(BJ)": 35.5, "r²SCAN-D4": 32.0, "LC-ωPBE-D3(BJ)": 31.7, "ωB97M-V in C-PCM": 34.3}, {"member": "Si(NH₂)₂F–NHSiH₃", "note": "Associative.", "ωB97M-V": 28.9, "PBE0-D3(BJ)": 32.4, "r²SCAN-D4": 25.4, "LC-ωPBE-D3(BJ)": 29.1, "ωB97M-V in C-PCM": 42.0}, {"member": "SiF₃–NHSiH₃", "note": "Associative. Its record lists a doubt.", "PBE0-D3(BJ)": 30.1, "r²SCAN-D4": 26.9, "LC-ωPBE-D3(BJ)": 30.8, "CCSD(T)": 39.0, "ωB97M-V in C-PCM": 36.1}]}, {"quantity": "the path's highest free energy above the separate reactants at 25 °C, in kJ/mol", "methods_and_checks": ["Each cluster is a free molecule, whose name gives the bond that breaks after a dash, or as atoms 1 and 2 of its SMILES, and one step's rate isn't a film's etch rate. The functionals' values are def2-TZVPD single points by PySCF 2.15.1, in SMD water unless another continuum is named, on B3LYP-D4's structures, which a learned potential proposed, and with B3LYP-D4's vibrations. Any CCSD(T) is Psi4 1.11's DLPNO, with MP2's correction to the basis limit and ωB97M-V's solvation. The separate reactants are the cluster alone, and the etchant with its waters, each at 1 mol/L but for water, which is pure. Every method's barrier is along the path whose top is the lowest found by ωB97M-V, though it may start from a minimum beside that path, and every method's highest free energy is on that same path, which needn't be the lowest by the other methods. These calculations missed their check against measurements. ωB97M-V's barriers are 13 kJ/mol (17%) off on average for molecules in water, and order 49 of 53 clearly different pairs rightly, but its differences are about as far off as the measured ones are large. Against films' etch rates it's 27 kJ/mol (30%) off for Si, Ge and their compounds, and 44 (54%) too low for metals' oxides. It orders only 24 of 35 clear pairs of films rightly, and wrongly makes nitride faster than silica in dilute HF, and Ge slower than Si in H₂O₂.", "Water's own path also runs in such a bath, so a barrier above water's doesn't mean that this etchant slows the step."], "members": [{"member": "Si(NH₂)₃–NHSiH₃", "ωB97M-V": 26.1, "PBE0-D3(BJ)": 25.7, "r²SCAN-D4": 20.5, "LC-ωPBE-D3(BJ)": 24.4, "ωB97M-V in C-PCM": 34.3}, {"member": "Si(NH₂)₂F–NHSiH₃", "ωB97M-V": 28.9, "PBE0-D3(BJ)": 32.4, "r²SCAN-D4": 25.4, "LC-ωPBE-D3(BJ)": 29.1, "ωB97M-V in C-PCM": 42.0}, {"member": "SiF₃–NHSiH₃", "PBE0-D3(BJ)": 30.1, "r²SCAN-D4": 26.9, "LC-ωPBE-D3(BJ)": 30.8, "CCSD(T)": 39.0, "ωB97M-V in C-PCM": 36.1}]}]}